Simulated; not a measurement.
{"material": "F-43m TiPtSn(110) on F-43m BN(110)", "family": "junctions of semiconductors and insulators", "design": {"substrate": "BN F-43m", "film": "TiPtSn", "fit": 1}, "method": "One abrupt interface between two stoichiometric slabs in vacuum, at 0 K, with the film strained to the substrate. Indices are on the axes of each space group's standard setting. Each crystal was relaxed beforehand in r²SCAN+rVV10 in VASP. The learned potential PET-MAD ranked its faces and endings, and with D3 chose the arrangement, and but for magnetic metals and some other magnets set the film's thinning and inner displacements and each slab's far face, which DFT holds as they are. r²SCAN+rVV10 in our DFT code (PAW, 480 eV, dipole correction) relaxed up to 6 Å on each side of the interface, and the same atoms of each slab alone, for up to three pairs of endings. The values are those of the pair with the highest work of separation less the cost of its two cuts, which is the potential's less what the bare slabs gain in DFT. Band edges are those of the unstrained bulk crystals in HSE06, plus any spin–orbit shift from r²SCAN in VASP, lined up by the atoms' potentials in each slab's middle, and followed to the interface along any field there.", "check_against_measurements": {"summary": "The valence offsets were compared with published measurements on 103 pairs, whatever face was measured, and the conduction offsets on 40, many of them derived from measured gaps. They were 0.91 and 0.93 eV off (root mean square). Half of the valence offsets were within 0.38 eV, but 19 missed by over 1 eV, and the worst by 3.9 eV. Sorted afterwards, those with a face that is said to be made neutral by a partly filled plane, or with a warning of a field, did no better than predicting no change, and those with a gap of over 6 eV were about 1.2 eV off. The work and the dipole are unchecked. About a fifth of the library was added after this comparison: most of its magnets, ordered alloys and semimetals, every crystal of over 24 atoms, and those with Pr, Nd or a noble gas.", "properties": {"valence offset": {"bar": "missed, with a mean error in a change of 0.92 eV, against a bar of 0.35 and 1.76 for predicting no change", "least_change_taken_as_resolved": "0.95 eV"}, "conduction offset": {"bar": "missed, with a mean error in a change of 0.70 eV, against a bar of 0.35 and 1.42 for predicting no change", "least_change_taken_as_resolved": "0.95 eV"}}}, "known_limit": "Our DFT code often warns that a k-mesh, which is shifted off Γ, lacks the crystal's symmetry. For 107 bulk crystals with that warning, the HSE06 gaps were within 0.1 eV of VASP's. Its effect on the slabs is untested.", "warnings": ["Nothing tests how far the two crystals would react in time, or whether this interface could be grown. Other faces, endings or oxygen contents can give very different values."], "caution": "Some of these results are doubtful; see the notes after them.", "substrate": {"formula": "BN", "space_group": "F-43m", "lattice_lengths_A": [3.611, 3.611, 3.611], "face": "(110)", "cells_in_the_ending": 1, "outer_planes_before_relaxing": "BN, BN at 1.3 Å, BN at 2.6 Å", "on_the_relaxed_bare_face": "each element's outermost atom lies at a depth of 0.0 Å for N and 0.2 Å for B", "hse06_gap_eV": 5.79, "r2scan_rvv10_gap_without_spin_orbit_coupling_eV": 4.96, "spin_orbit_coupling_included": false, "bare_ionisation_energy_eV": 7.97, "bare_electron_affinity_eV": 2.18}, "film": {"formula": "TiPtSn", "space_group": "F-43m", "lattice_lengths_A": [6.178, 6.178, 6.178], "face": "(110)", "cells_in_the_ending": 1, "outer_planes_before_relaxing": "TiPtSn, TiPtSn at 2.2 Å", "on_the_relaxed_bare_face": "each element's outermost atom lies at a depth of 0.0 Å for Sn, 0.4 Å for Ti and 0.4 Å for Pt", "note": "The lattice lengths are the unstrained crystal's, and the bare levels the strained film's.", "hse06_gap_eV": 1.21, "r2scan_rvv10_gap_without_spin_orbit_coupling_eV": 0.99, "spin_orbit_coupling_included": true, "bare_ionisation_energy_eV": 4.86, "bare_electron_affinity_eV": 3.66}, "fit": "1 cell of TiPtSn(110) on 3 of BN(110), with [1-10] along [1-1-2], in 27.7 Å² and 99 atoms; the film is strained by +1.2% and +1.2% in the plane and −1.1% along its normal", "values": {"valence_offset_eV": 2.14, "conduction_offset_eV": -2.44, "work_of_separation_J_per_m2": 1.59, "shortest_distance_across_A": 2.01, "interface_dipole_eV": -0.96, "alignment": "straddling (type I), with the lower conduction edge in TiPtSn and the higher valence edge in TiPtSn"}, "standard_errors": {}, "definitions": {"valence_offset_eV": "The film's valence edge less the substrate's.", "conduction_offset_eV": "The film's conduction edge less the substrate's.", "work_of_separation_J_per_m2": "The energy to part the interface into two relaxed slabs, with the film still strained.", "shortest_distance_across_A": "The shortest distance between an atom of the substrate and one of the film.", "interface_dipole_eV": "How far joining raises the film's levels against the substrate's, from where a common vacuum level puts them."}, "search": ["the learned potential PET-MAD, with D3's dispersion, relaxed 32 placings, and has a work of separation of 1.39 J/m² for this one", "BN ends, before relaxing and in one cell of its face, in BN, BN at 1.3 Å, BN at 2.6 Å", "TiPtSn ends, before relaxing and in one cell of its face, in TiPtSn, TiPtSn at 2.2 Å"], "other_endings": [], "bonding": "shortest distance across 2.01 Å (Ti–N, the film's atom first); contacts within 1.17 times their covalent radii and 0.7 Å of both atoms' shortest: Ti–N 3.6 per nm² at 2.01 Å, Pt–N 3.6 per nm² at 2.23 Å, Pt–B 7.2 per nm² at 2.50–2.54 Å, Sn–B 3.6 per nm² at 2.52 Å, Ti–B 7.2 per nm² at 2.63 Å", "structure": {"cell_A": [[2.553, 3.611, 0.0], [-5.106, 3.611, 0.0], [0.0, 0.0, 50.4]], "symbols": "B N B N B N B N B N B N B N B N B N B N B N B N B N B N B N B N B N B N B N B N B N B N B N B N B N B N B N B N B N B N B N B N B N Ti Pt Sn Ti Pt Sn Ti Pt Sn Ti Pt Sn Ti Pt Sn Ti Pt Sn Ti Pt Sn Ti Pt Sn Ti Pt Sn Ti Pt Sn Ti Pt Sn", "substrate_atoms": 66, "positions_from_the_learned_potential_A": [[-2.55, 7.03, 7.15], [-3.83, 2.76, 6.93], [-1.28, 5.41, 8.15], [-2.55, 4.53, 8.17], [-2.55, 3.61, 9.49], [-1.28, 6.32, 9.48], [-1.28, 5.42, 10.74], [-2.55, 4.51, 10.74], [-2.55, 7.22, 12.02], [-1.28, 6.32, 12.02], [-1.28, 5.42, 13.3], [-2.55, 4.51, 13.3], [-2.55, 3.61, 14.57], [-3.83, 2.71, 14.57], [-1.28, 5.42, 15.85], [-2.55, 4.51, 15.85], [-2.55, 3.61, 17.08], [-3.82, 2.71, 17.13], [-1.26, 5.41, 18.41], [-2.55, 4.56, 18.38], [-2.55, 3.48, 19.36], [-3.78, 2.75, 19.67], [-0.0, 3.42, 7.15], [1.28, 2.76, 6.93], [-3.83, 5.41, 8.15], [-0.0, 0.92, 8.17], [-2.55, 7.22, 9.49], [1.28, 2.71, 9.48], [-3.83, 5.42, 10.74], [0.0, 0.9, 10.74], [0.0, 3.61, 12.02], [1.28, 2.71, 12.02], [-3.83, 5.42, 13.3], [0.0, 0.9, 13.3], [-5.11, 3.61, 14.57], [1.28, 2.71, 14.57], [-3.83, 5.42, 15.85], [0.0, 0.9, 15.85], [-0.0, 0.0, 17.12], [1.27, 2.71, 17.11], [1.26, 1.82, 18.41], [-0.0, 0.91, 18.42], [-2.56, 7.13, 19.65], [1.28, 2.72, 19.61], [-2.55, 3.42, 7.15], [-1.28, 2.76, 6.93], [-1.28, 1.8, 8.15], [-0.0, 4.53, 8.17], [0.0, 3.61, 9.49], [-1.28, 2.71, 9.48], [-1.28, 1.81, 10.74], [0.0, 4.51, 10.74], [-2.55, 3.61, 12.02], [-1.28, 2.71, 12.02], [-1.28, 1.81, 13.3], [0.0, 4.51, 13.3], [0.0, 3.61, 14.57], [-1.28, 2.71, 14.57], [-1.28, 1.81, 15.85], [0.0, 4.51, 15.85], [0.0, 3.6, 17.11], [-1.28, 2.7, 17.12], [-1.28, 1.77, 18.4], [-0.0, 4.51, 18.43], [0.01, 3.46, 19.6], [-1.33, 2.76, 19.64], [-2.6, 2.64, 43.16], [-0.13, 3.59, 43.15], [-0.08, 0.86, 43.47], [1.12, 2.71, 41.19], [-3.99, 3.61, 41.15], [-1.49, 4.56, 41.11], [-2.72, 2.72, 38.98], [-0.17, 3.62, 38.99], [-0.19, 0.92, 39.0], [1.1, 2.72, 36.84], [-4.0, 3.62, 36.85], [-1.47, 4.53, 36.85], [-2.73, 2.72, 34.68], [-0.17, 3.62, 34.69], [-0.19, 0.92, 34.68], [1.1, 2.72, 32.52], [-4.0, 3.62, 32.52], [-1.47, 4.53, 32.52], [-2.73, 2.72, 30.36], [-0.17, 3.62, 30.36], [-0.19, 0.92, 30.36], [1.1, 2.72, 28.2], [-4.0, 3.62, 28.2], [-1.47, 4.53, 28.2], [-2.72, 2.71, 26.06], [-0.17, 3.62, 26.05], [-0.18, 0.92, 26.05], [1.11, 2.74, 23.9], [-3.99, 3.6, 23.89], [-1.54, 4.57, 23.97], [-2.65, 2.62, 21.59], [-0.16, 3.76, 21.94], [-0.09, 1.02, 21.74]], "relaxed_positions_A": [[-2.55, 7.03, 7.15], [-3.83, 2.76, 6.93], [-1.28, 5.41, 8.15], [-2.55, 4.53, 8.17], [-2.55, 3.61, 9.49], [-1.28, 6.32, 9.48], [-1.28, 5.42, 10.74], [-2.55, 4.51, 10.74], [-2.55, 7.22, 12.02], [-1.28, 6.32, 12.02], [-1.28, 5.42, 13.3], [-2.55, 4.51, 13.3], [-2.55, 3.61, 14.57], [-3.83, 2.71, 14.57], [-1.28, 5.42, 15.85], [-2.55, 4.51, 15.85], [-2.55, 3.61, 17.12], [-3.83, 2.71, 17.13], [-1.28, 5.42, 18.42], [-2.55, 4.54, 18.41], [-2.53, 3.54, 19.53], [-3.82, 2.76, 19.66], [-0.0, 3.42, 7.15], [1.28, 2.76, 6.93], [-3.83, 5.41, 8.15], [-0.0, 0.92, 8.17], [-2.55, 7.22, 9.49], [1.28, 2.71, 9.48], [-3.83, 5.42, 10.74], [0.0, 0.9, 10.74], [0.0, 3.61, 12.02], [1.28, 2.71, 12.02], [-3.83, 5.42, 13.3], [0.0, 0.9, 13.3], [-5.11, 3.61, 14.57], [1.28, 2.71, 14.57], [-3.83, 5.42, 15.85], [0.0, 0.9, 15.85], [-0.01, -0.0, 17.13], [1.27, 2.7, 17.11], [1.26, 1.8, 18.42], [-0.01, 0.9, 18.42], [-2.61, 7.14, 19.65], [1.26, 2.7, 19.6], [-2.55, 3.42, 7.15], [-1.28, 2.76, 6.93], [-1.28, 1.8, 8.15], [-0.0, 4.53, 8.17], [0.0, 3.61, 9.49], [-1.28, 2.71, 9.48], [-1.28, 1.81, 10.74], [0.0, 4.51, 10.74], [-2.55, 3.61, 12.02], [-1.28, 2.71, 12.02], [-1.28, 1.81, 13.3], [0.0, 4.51, 13.3], [0.0, 3.61, 14.57], [-1.28, 2.71, 14.57], [-1.28, 1.81, 15.85], [0.0, 4.51, 15.85], [0.0, 3.6, 17.11], [-1.28, 2.71, 17.13], [-1.27, 1.76, 18.42], [0.0, 4.53, 18.42], [0.02, 3.46, 19.51], [-1.28, 2.78, 19.6], [-3.55, 2.52, 43.16], [-1.08, 3.47, 43.15], [-1.03, 0.74, 43.47], [0.16, 2.59, 41.19], [-4.94, 3.49, 41.15], [-2.44, 4.44, 41.11], [-3.67, 2.6, 38.98], [-1.12, 3.5, 38.99], [-1.14, 0.81, 39.0], [0.15, 2.6, 36.84], [-4.95, 3.5, 36.85], [-2.42, 4.42, 36.84], [-3.68, 2.6, 34.68], [-1.12, 3.5, 34.68], [-1.14, 0.8, 34.68], [0.15, 2.6, 32.52], [-4.95, 3.5, 32.52], [-2.42, 4.42, 32.52], [-3.68, 2.6, 30.36], [-1.12, 3.5, 30.36], [-1.14, 0.8, 30.36], [0.15, 2.6, 28.2], [-4.95, 3.5, 28.2], [-2.42, 4.42, 28.2], [-3.67, 2.59, 26.05], [-1.13, 3.5, 26.03], [-1.15, 0.81, 26.06], [0.16, 2.61, 23.9], [-4.95, 3.48, 23.93], [-2.42, 4.41, 23.87], [-3.75, 2.61, 21.66], [-1.2, 3.55, 21.69], [-1.05, 0.82, 21.78]], "largest_force_eV_per_A": 0.101}, "notes_on_the_results": {"warnings": ["Alone, the slab of TiPtSn has states deep in its gap, as a face that isn't fully reconstructed does. Its bare levels, the dipole and the work may therefore be far from a real surface's, and so may the line-up where the crystals hardly bond."]}, "run_times": ["structure search with the learned potential PET-MAD and D3 (99 atoms): 355 s on 16 vCPUs (AMD EPYC).", "r²SCAN+rVV10 potentials and edges of a bulk crystal in our DFT code, 2 runs (2 to 3 atoms): 5 s each on 16 vCPUs (AMD EPYC).", "HSE06 band edges of a bulk crystal in our DFT code, 2 runs (2 to 3 atoms): 6 to 8 s each on 16 vCPUs (AMD EPYC).", "r²SCAN+rVV10 relaxation of a slab in our DFT code, 3 runs (33 to 99 atoms): 69 to 801 s each on 16 vCPUs (AMD EPYC, Intel Xeon).", "r²SCAN+rVV10 single point of a slab in our DFT code, 3 runs (33 to 99 atoms): 21 to 232 s each on 16 vCPUs (AMD EPYC, Intel Xeon)."]}